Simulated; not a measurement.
{"series": "Paramagnetic defects on a site of O in α-quartz SiO₂, at the charge -1", "what_changes": "what is there (a small v is a vacancy)", "about": "These values are gathered from the members' own records, and the series may have further members that aren't given here. A pair of members is compared in the methods that have both. The methods disagree on it if two put it in opposite orders, each by more than any stated margin, and it's otherwise too close to tell if one is within that margin. Signs are counted likewise. A percentage is null where the mean size is within the margin. Agreement between methods doesn't show that they're right.", "quantities": [{"quantity": "the principal hyperfine coupling of ¹⁷O, for the shell and along the axis where it's largest in HSE06, in MHz", "methods_and_checks": ["These are calculated by DFT in VASP, in HSE06, a dielectric-dependent PBE0, r²SCAN and PBEsol, all at HSE06's static structure, with no spin–orbit coupling. Even in the hybrids, a small isotropic part can be off by tens of per cent or more for that reason, as each record's tests on radicals show. Each cell has one k-point. For the same spin density a coupling goes as 1/S. Against measured couplings, HSE06's median error in size was 7% for nuclei other than transition-metal guests' own, which passed our check, and 39% for those, which missed it: d³ and d⁵ ions were too small, and the d⁷ and d⁸ ions of Co, Ni and Cu too large."], "members": [{"member": "C_O, S = 1/2", "HSE06": -22.6, "DD-PBE0": -22.4, "r²SCAN": -25.3, "PBEsol": -23.1}, {"member": "Se_O, S = 1/2", "note": "never the lowest charge", "HSE06": -138.0, "DD-PBE0": -141.0, "r²SCAN": -144.0, "PBEsol": -132.0}, {"member": "v_O, S = 1/2", "note": "perhaps not the lowest state", "HSE06": -128.0, "DD-PBE0": -129.0, "r²SCAN": -135.0, "PBEsol": -128.0}], "agreement": {"margin": 1.0, "all methods": {"on_each_member's_sign": {"agree": 3, "disagree": 0}, "on_each_pair's_order": {"agree": 3, "disagree": 0}}, "DD-PBE0 against HSE06": {"on_each_member's_sign": {"agree": 3, "disagree": 0}, "on_each_pair's_order": {"agree": 3, "disagree": 0}, "mean_difference": -1.27, "mean_absolute_difference_as_percent_of_the_mean_size": 1.5, "mean_absolute_difference_in_changes_between_members_as_percent_of_their_mean_size": 2.8}, "r²SCAN against HSE06": {"on_each_member's_sign": {"agree": 3, "disagree": 0}, "on_each_pair's_order": {"agree": 3, "disagree": 0}, "mean_difference": -5.23, "mean_absolute_difference_as_percent_of_the_mean_size": 5.4, "mean_absolute_difference_in_changes_between_members_as_percent_of_their_mean_size": 3.7}, "PBEsol against HSE06": {"on_each_member's_sign": {"agree": 3, "disagree": 0}, "on_each_pair's_order": {"agree": 3, "disagree": 0}, "mean_difference": 1.83, "mean_absolute_difference_as_percent_of_the_mean_size": 2.3, "mean_absolute_difference_in_changes_between_members_as_percent_of_their_mean_size": 5.6}}}, {"quantity": "the principal hyperfine coupling of ²⁹Si, for the shell and along the axis where it's largest in HSE06, in MHz", "methods_and_checks": ["These are calculated by DFT in VASP, in HSE06, a dielectric-dependent PBE0, r²SCAN and PBEsol, all at HSE06's static structure, with no spin–orbit coupling. Even in the hybrids, a small isotropic part can be off by tens of per cent or more for that reason, as each record's tests on radicals show. Each cell has one k-point. For the same spin density a coupling goes as 1/S. Against measured couplings, HSE06's median error in size was 7% for nuclei other than transition-metal guests' own, which passed our check, and 39% for those, which missed it: d³ and d⁵ ions were too small, and the d⁷ and d⁸ ions of Co, Ni and Cu too large."], "members": [{"member": "C_O, S = 1/2", "HSE06": 53.0, "DD-PBE0": 56.5, "r²SCAN": 55.1, "PBEsol": 49.0}, {"member": "Se_O, S = 1/2", "note": "never the lowest charge", "HSE06": -1133.0, "DD-PBE0": -1172.0, "r²SCAN": -1131.0, "PBEsol": -1002.0}, {"member": "v_O, S = 1/2", "note": "perhaps not the lowest state", "HSE06": -723.0, "DD-PBE0": -741.0, "r²SCAN": -708.0, "PBEsol": -669.0}], "agreement": {"margin": 1.0, "all methods": {"on_each_member's_sign": {"agree": 3, "disagree": 0}, "on_each_pair's_order": {"agree": 3, "disagree": 0}}, "DD-PBE0 against HSE06": {"on_each_member's_sign": {"agree": 3, "disagree": 0}, "on_each_pair's_order": {"agree": 3, "disagree": 0}, "mean_difference": -17.8, "mean_absolute_difference_as_percent_of_the_mean_size": 3.2, "mean_absolute_difference_in_changes_between_members_as_percent_of_their_mean_size": 3.6}, "r²SCAN against HSE06": {"on_each_member's_sign": {"agree": 3, "disagree": 0}, "on_each_pair's_order": {"agree": 3, "disagree": 0}, "mean_difference": 6.37, "mean_absolute_difference_as_percent_of_the_mean_size": 1.0, "mean_absolute_difference_in_changes_between_members_as_percent_of_their_mean_size": 1.1}, "PBEsol against HSE06": {"on_each_member's_sign": {"agree": 3, "disagree": 0}, "on_each_pair's_order": {"agree": 3, "disagree": 0}, "mean_difference": 60.3, "mean_absolute_difference_as_percent_of_the_mean_size": 9.9, "mean_absolute_difference_in_changes_between_members_as_percent_of_their_mean_size": 11.4}}}]}